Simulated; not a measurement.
{"series": "Adsorption of the hydrides of Si, P, S and Cl on fluorinated anatase TiO₂(101), with 5.2 terminal F and 5.2 bridging F per nm²", "what_changes": "the element", "about": "These values are gathered from the members' own records, and the series may have further members that aren't given here. A pair of members is compared in the methods that have both. The methods disagree on it if two put it in opposite orders, each by more than any stated margin, and it's otherwise too close to tell if one is within that margin. Signs are counted likewise. A percentage is null where the mean size is within the margin. Agreement between methods doesn't show that they're right.", "quantities": [{"quantity": "adsorption energy, in eV", "methods_and_checks": ["Plane-wave PAW DFT, with one adsorbate in a periodic slab's cell. A learned potential proposed the poses, r²SCAN+rVV10 relaxed the best, and the other functionals took its lowest structure, which they relaxed again on metals and left as it was elsewhere, so another form may be lower in them. Each value is for the lowest structure found in which the adsorbate stays whole, counted from the clean slab and the free adsorbate, and is negative for binding. A member that reacted in every start, or in effect in its lowest structure, is missing. Reactions weren't searched for and no barrier was calculated, so a member with no remark on a lower product may be only metastable too. Members can also differ in their cell, as each one's coverage shows, and unlike surfaces in their slab's thickness and in how fully they're ended."], "members": [{"member": "SiH4", "note": "0.9 per nm²; no bond to the surface; its class is unchecked against measurements", "r²SCAN+rVV10": -0.19, "rev-vdW-DF2": -0.15, "RPBE-D3": -0.2, "HSE06-D3": -0.26, "ωB97M-V": -0.2}, {"member": "H2S", "note": "0.9 per nm²; no bond to the surface; its class is unchecked against measurements; its own record has a doubt", "r²SCAN+rVV10": -0.24, "rev-vdW-DF2": -0.19, "RPBE-D3": -0.2, "HSE06-D3": -0.28}, {"member": "HCl", "note": "0.9 per nm²; hydrogen-bonded; its class is unchecked against measurements", "r²SCAN+rVV10": -0.21, "rev-vdW-DF2": -0.17, "RPBE-D3": -0.19, "HSE06-D3": -0.24, "ωB97M-V": -0.2}], "agreement": {"margin": 0.05, "all methods": {"on_each_member's_sign": {"agree": 3, "disagree": 0}, "on_each_pair's_order": {"agree": 0, "disagree": 0, "too_close_to_tell": 3}}, "rev-vdW-DF2 against r²SCAN+rVV10": {"on_each_member's_sign": {"agree": 3, "disagree": 0}, "on_each_pair's_order": {"agree": 0, "disagree": 0, "too_close_to_tell": 3}, "mean_difference": 0.0433, "mean_absolute_difference_as_percent_of_the_mean_size": 20.3, "mean_absolute_difference_in_changes_between_members_as_percent_of_their_mean_size": null}, "RPBE-D3 against r²SCAN+rVV10": {"on_each_member's_sign": {"agree": 3, "disagree": 0}, "on_each_pair's_order": {"agree": 0, "disagree": 0, "too_close_to_tell": 3}, "mean_difference": 0.0167, "mean_absolute_difference_as_percent_of_the_mean_size": 10.9, "mean_absolute_difference_in_changes_between_members_as_percent_of_their_mean_size": null}, "HSE06-D3 against r²SCAN+rVV10": {"on_each_member's_sign": {"agree": 3, "disagree": 0}, "on_each_pair's_order": {"agree": 0, "disagree": 0, "too_close_to_tell": 3}, "mean_difference": -0.0467, "mean_absolute_difference_as_percent_of_the_mean_size": 21.9, "mean_absolute_difference_in_changes_between_members_as_percent_of_their_mean_size": null}, "ωB97M-V against r²SCAN+rVV10": {"on_each_member's_sign": {"agree": 2, "disagree": 0}, "on_each_pair's_order": {"agree": 0, "disagree": 0, "too_close_to_tell": 1}, "mean_difference": 0.0, "mean_absolute_difference_as_percent_of_the_mean_size": 5.0, "mean_absolute_difference_in_changes_between_members_as_percent_of_their_mean_size": null}}}]}